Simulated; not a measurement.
{"series": "Single impacts of Ar at 25 eV on α-cristobalite SiO₂(101) with 4.9 F per nm², along the normal", "what_changes": "the aim", "about": "These values are gathered from the members' own records, and the series may have further members that aren't given here. A pair of members is compared in the methods that have both. The methods disagree on it if two put it in opposite orders, each by more than any stated margin, and it's otherwise too close to tell if one is within that margin. Signs are counted likewise. A percentage is null where the mean size is within the margin. Agreement between methods doesn't show that they're right.", "quantities": [{"quantity": "the share of its energy that the projectile takes away, in %", "methods_and_checks": ["Each value is from one trajectory of a neutral atom into a slab at rest, by Born–Oppenheimer dynamics in VASP in the functional that is named. It hasn't been checked against measurements. The periodic cells are small, which can change what leaves and the damage. Such cells were tested against much larger ones with Ar, on a learned potential. Where either cell lost an atom off its top, both lost as many in about 70%. The counts of broken bonds differed by 28% of their mean. Bonds are judged by distance."], "members": [{"member": "a point 0.1 Å from the highest Si atom", "note": "In r²SCAN: The Ar is reflected, and keeps 1.83 eV (7.3% of its energy). Nothing else leaves within 276 fs. Once relaxed, atoms of the slab that have moved by over 1 Å: 1 Si and 1 F (the deepest began 0.1 Å beneath the host's top). The furthest move is 6.13 Å. Bonds between its remaining atoms that are broken: 1 Si–F. New ones: 1 Si–F and 1 Si–O (1.70 to 1.83 Å).", "r²SCAN": 7.3, "PBEsol": 7.5, "RPBE": 8.6}, {"member": "point 1 of an evenly scattered sequence", "note": "In r²SCAN: The Ar is reflected, and keeps 2.76 eV (11.0% of its energy). Nothing else leaves within 240 fs. Once relaxed, atoms of the slab that have moved by over 1 Å: 1 O and 1 F (the deepest began 1.0 Å beneath the host's top). The furthest move is 2.42 Å. Bonds between its remaining atoms that are broken: 1 Si–O. New ones: 1 Si–F (1.66 Å).", "r²SCAN": 11.0}]}, {"quantity": "the projectile's greatest depth beneath the host's highest atom, in Å", "methods_and_checks": ["Each value is from one trajectory of a neutral atom into a slab at rest, by Born–Oppenheimer dynamics in VASP in the functional that is named. It hasn't been checked against measurements."], "members": [{"member": "a point 0.1 Å from the highest Si atom", "r²SCAN": -1.26, "PBEsol": -1.27, "RPBE": -1.27}, {"member": "point 1 of an evenly scattered sequence", "r²SCAN": -0.54}]}, {"quantity": "the greatest kinetic energy of any of the slab's atoms, in eV", "methods_and_checks": ["Each value is from one trajectory of a neutral atom into a slab at rest, by Born–Oppenheimer dynamics in VASP in the functional that is named. It hasn't been checked against measurements."], "members": [{"member": "a point 0.1 Å from the highest Si atom", "r²SCAN": 11.95, "PBEsol": 12.33, "RPBE": 11.97}, {"member": "point 1 of an evenly scattered sequence", "r²SCAN": 7.38}]}, {"quantity": "the potential energy at the step with the greatest force on the projectile, in eV", "methods_and_checks": ["Single points in VASP on structures from one r²SCAN trajectory for each member, counted from the slab at rest and the projectile far away. All the methods share those structures, and what an impact leaves is partly chance, so their agreement doesn't make a jump between members a trend. No such energy has been checked against a measurement."], "members": [{"member": "a point 0.1 Å from the highest Si atom", "r²SCAN": 7.91, "r²SCAN+rVV10": 7.82, "PBEsol": 7.54, "RPBE": 8.24}, {"member": "point 1 of an evenly scattered sequence", "r²SCAN": 8.96, "r²SCAN+rVV10": 8.86, "PBEsol": 8.62, "RPBE": 9.36}], "agreement": {"margin": 0.2, "all methods": {"on_each_member's_sign": {"agree": 2, "disagree": 0}, "on_each_pair's_order": {"agree": 1, "disagree": 0}}, "r²SCAN+rVV10 against r²SCAN": {"on_each_member's_sign": {"agree": 2, "disagree": 0}, "on_each_pair's_order": {"agree": 1, "disagree": 0}, "mean_difference": -0.095, "mean_absolute_difference_as_percent_of_the_mean_size": 1.1, "mean_absolute_difference_in_changes_between_members_as_percent_of_their_mean_size": 1.0}, "PBEsol against r²SCAN": {"on_each_member's_sign": {"agree": 2, "disagree": 0}, "on_each_pair's_order": {"agree": 1, "disagree": 0}, "mean_difference": -0.355, "mean_absolute_difference_as_percent_of_the_mean_size": 4.2, "mean_absolute_difference_in_changes_between_members_as_percent_of_their_mean_size": 2.9}, "RPBE against r²SCAN": {"on_each_member's_sign": {"agree": 2, "disagree": 0}, "on_each_pair's_order": {"agree": 1, "disagree": 0}, "mean_difference": 0.365, "mean_absolute_difference_as_percent_of_the_mean_size": 4.3, "mean_absolute_difference_in_changes_between_members_as_percent_of_their_mean_size": 6.7}}}, {"quantity": "the lasting energy of the relaxed slab and of all that left it, in eV", "methods_and_checks": ["Single points in VASP on structures from one r²SCAN trajectory for each member, counted from the slab at rest and the projectile far away. All the methods share those structures, and what an impact leaves is partly chance, so their agreement doesn't make a jump between members a trend. No such energy has been checked against a measurement. The periodic cells are small, which can change what leaves and the damage. Such cells were tested against much larger ones with Ar, on a learned potential. Where either cell lost an atom off its top, both lost as many in about 70%. The counts of broken bonds differed by 28% of their mean. Bonds are judged by distance."], "members": [{"member": "a point 0.1 Å from the highest Si atom", "r²SCAN": 4.04, "r²SCAN+rVV10": 3.91, "PBEsol": 3.67, "RPBE": 4.24}, {"member": "point 1 of an evenly scattered sequence", "r²SCAN": 3.29, "r²SCAN+rVV10": 3.25, "PBEsol": 3.04, "RPBE": 3.18}], "agreement": {"margin": 0.3, "all methods": {"on_each_member's_sign": {"agree": 2, "disagree": 0}, "on_each_pair's_order": {"agree": 1, "disagree": 0}}, "r²SCAN+rVV10 against r²SCAN": {"on_each_member's_sign": {"agree": 2, "disagree": 0}, "on_each_pair's_order": {"agree": 1, "disagree": 0}, "mean_difference": -0.085, "mean_absolute_difference_as_percent_of_the_mean_size": 2.3, "mean_absolute_difference_in_changes_between_members_as_percent_of_their_mean_size": 12.0}, "PBEsol against r²SCAN": {"on_each_member's_sign": {"agree": 2, "disagree": 0}, "on_each_pair's_order": {"agree": 1, "disagree": 0}, "mean_difference": -0.31, "mean_absolute_difference_as_percent_of_the_mean_size": 8.5, "mean_absolute_difference_in_changes_between_members_as_percent_of_their_mean_size": 16.0}, "RPBE against r²SCAN": {"on_each_member's_sign": {"agree": 2, "disagree": 0}, "on_each_pair's_order": {"agree": 1, "disagree": 0}, "mean_difference": 0.045, "mean_absolute_difference_as_percent_of_the_mean_size": 4.2, "mean_absolute_difference_in_changes_between_members_as_percent_of_their_mean_size": 41.3}}}]}